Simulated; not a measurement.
{"material": "amorphous La₅₂Al₃₆Si₁₂ oxide", "family": "silicate, aluminate and oxynitride glasses", "design": {"Al": 36, "Mg": 0, "Sr": 0, "La": 52, "Y": 0, "Sc": 0, "Ta": 0, "Ti": 0, "nitrogen": 0}, "nominal_atomic_percent": {"La": 20.31, "Al": 14.06, "Si": 4.69, "O": 60.94}, "method": "One small cell of this glass, which a learned potential quenched from the melt. r²SCAN in the DFT code relaxed the atoms without spin, in a cell whose volume the potential had set, and HSE06 was run on the result. A gap lies between a cell's highest filled and lowest empty levels at Γ, so tail and defect states count. The formation energy is from the elements' crystals and O₂ and N₂ molecules, with no correction. The quench is many orders of magnitude faster than any real melt's, and the glass has no hydrogen or pores, so a deposited film may be denser or lighter. This composition may crystallise or unmix when it is really melted.", "check_against_measurements": "None of these values has been checked against measurements.", "atoms_in_the_cell": {"Al": 11, "La": 17, "O": 50, "Si": 4}, "shows_crystalline_order": false, "formation_energy_ev_per_atom": -3.428, "r2scan_gap_ev": 4.266, "hse06_gap_ev": 5.272, "relaxation": {"converged": true, "steps": 6, "energy_change_ev": -0.111, "largest_force_left_ev_per_angstrom": 0.051}, "structure_from_the_learned_potential": {"cubic_cell_side_angstrom": 10.694, "positions_angstrom": {"Al": [[0.355, 7.272, 9.134], [6.797, 7.06, 3.425], [1.88, 4.237, 4.856], [8.485, 2.304, 8.119], [3.806, 2.124, 8.606], [5.241, 9.163, 5.016], [6.915, 0.665, 1.455], [7.939, 3.714, 1.287], [6.159, 4.449, 5.552], [8.639, 5.289, 9.404], [9.448, 1.332, 0.064]], "La": [[3.261, 5.96, 6.997], [10.116, 6.084, 2.079], [7.789, 2.148, 4.409], [6.845, 7.32, 6.94], [3.88, 1.251, 4.156], [0.577, 2.138, 2.687], [4.606, 4.87, 2.624], [4.791, 9.004, 1.371], [1.997, 8.778, 4.361], [8.407, 9.107, 9.805], [9.876, 4.933, 6.085], [9.13, 9.427, 3.527], [5.529, 4.686, 9.6], [3.221, 9.667, 8.004], [1.121, 9.459, 0.809], [0.645, 1.09, 6.27], [1.096, 3.64, 8.998]], "O": [[8.346, 7.311, 2.688], [7.819, 3.988, 5.918], [9.911, 1.263, 4.407], [8.943, 0.913, 9.15], [0.39, 8.137, 2.798], [7.449, 0.25, 3.05], [10.456, 9.504, 5.638], [5.675, 0.073, 5.644], [8.927, 4.887, 0.39], [1.759, 6.092, 9.481], [1.533, 10.692, 2.989], [7.465, 6.586, 9.11], [7.926, 1.969, 0.804], [7.827, 3.755, 8.91], [9.119, 7.22, 5.813], [8.74, 3.625, 2.832], [10.059, 2.801, 7.467], [3.225, 5.316, 4.609], [1.091, 7.379, 6.379], [5.212, 1.046, 1.796], [4.97, 0.93, 7.998], [5.413, 3.096, 4.646], [6.278, 4.216, 1.143], [5.565, 5.326, 6.962], [0.469, 4.662, 3.895], [2.831, 7.716, 0.793], [6.748, 8.39, 4.606], [2.566, 10.462, 5.916], [9.673, 10.496, 0.932], [4.448, 8.209, 6.288], [6.741, 9.931, 0.46], [3.067, 2.393, 1.992], [3.669, 5.253, 0.409], [5.489, 7.064, 2.261], [10.154, 5.609, 8.549], [2.219, 1.443, 8.295], [4.204, 7.017, 9.213], [6.754, 9.61, 7.807], [1.447, 4.418, 6.572], [9.896, 8.292, 8.034], [6.348, 5.657, 4.317], [4.35, 2.32, 10.279], [3.229, 0.069, 0.412], [0.135, 2.384, 0.253], [10.218, 7.625, 10.676], [1.551, 8.722, 9.124], [1.984, 2.484, 4.687], [3.618, 3.853, 8.331], [7.426, 1.445, 6.974], [4.205, 9.49, 3.645]], "Si": [[3.89, 1.497, 0.897], [6.258, 0.334, 7.169], [10.323, 8.115, 6.478], [3.089, 6.574, 10.347]]}}, "structure_relaxed_by_dft": {"cubic_cell_side_angstrom": 10.694, "positions_angstrom": {"Al": [[0.358, 7.269, 9.129], [6.829, 7.089, 3.456], [1.905, 4.213, 4.866], [8.482, 2.295, 8.131], [3.769, 2.152, 8.598], [5.252, 9.173, 5.028], [6.909, 0.677, 1.416], [7.976, 3.699, 1.283], [6.137, 4.456, 5.556], [8.642, 5.285, 9.399], [9.449, 1.319, 0.053]], "La": [[3.238, 5.96, 6.987], [10.161, 6.114, 2.045], [7.749, 2.126, 4.439], [6.828, 7.292, 6.94], [3.851, 1.235, 4.12], [0.514, 2.216, 2.712], [4.655, 4.884, 2.647], [4.803, 9.02, 1.397], [1.99, 8.752, 4.371], [8.406, 9.11, 9.798], [9.882, 4.917, 6.044], [9.147, 9.47, 3.489], [5.534, 4.69, 9.622], [3.277, 9.64, 8.053], [1.134, 9.478, 0.808], [0.647, 1.043, 6.278], [1.061, 3.624, 9.006]], "O": [[8.398, 7.307, 2.742], [7.805, 4.011, 5.899], [9.897, 1.266, 4.429], [8.955, 0.885, 9.139], [0.396, 8.142, 2.776], [7.456, 0.269, 3.01], [10.444, 9.456, 5.602], [5.661, 0.096, 5.642], [8.968, 4.876, 0.385], [1.725, 6.075, 9.572], [1.557, 10.68, 3.025], [7.448, 6.569, 9.121], [7.929, 1.968, 0.758], [7.831, 3.747, 8.915], [9.09, 7.175, 5.857], [8.801, 3.553, 2.816], [10.05, 2.781, 7.452], [3.254, 5.284, 4.643], [1.051, 7.322, 6.355], [5.2, 1.051, 1.775], [4.94, 0.978, 7.975], [5.409, 3.127, 4.598], [6.313, 4.207, 1.159], [5.549, 5.318, 6.985], [0.532, 4.628, 3.847], [2.847, 7.737, 0.792], [6.778, 8.436, 4.616], [2.564, 10.424, 5.958], [9.669, 10.482, 0.92], [4.462, 8.177, 6.273], [6.737, 9.918, 0.446], [3.046, 2.381, 1.977], [3.71, 5.285, 0.435], [5.548, 7.09, 2.264], [10.14, 5.637, 8.523], [2.18, 1.477, 8.309], [4.161, 7.023, 9.197], [6.682, 9.627, 7.828], [1.442, 4.403, 6.571], [9.912, 8.32, 8.031], [6.341, 5.713, 4.367], [4.329, 2.351, 10.271], [3.235, 0.078, 0.372], [0.122, 2.383, 0.243], [10.221, 7.661, 10.666], [1.573, 8.706, 9.094], [1.988, 2.454, 4.711], [3.603, 3.878, 8.318], [7.407, 1.447, 6.994], [4.215, 9.498, 3.661]], "Si": [[3.878, 1.505, 0.877], [6.226, 0.354, 7.171], [10.302, 8.086, 6.476], [3.089, 6.579, 10.366]]}}, "run_times": ["a learned potential's quench at 7 K/ps in LAMMPS, 4 melts to a run, 4 runs (399 to 402 atoms): 2,612 to 2,754 s each on 4 vCPUs (AMD EPYC).", "a learned potential's quench of 6 small cells in LAMMPS (82 atoms): 202 s on 4 vCPUs (AMD EPYC).", "r²SCAN relaxation, 6 runs (79 to 82 atoms): 48 to 109 s each on 16 vCPUs (AMD EPYC).", "r²SCAN single point, 6 runs (79 to 82 atoms): 6 to 25 s each on 16 vCPUs (AMD EPYC, Intel Xeon).", "HSE06 single point, 6 runs (79 to 82 atoms): 15 to 28 s each on 16 vCPUs (AMD EPYC)."]}